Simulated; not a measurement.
{"material": "Immm Sr₂PdO₃(001) on P4/nmm PbClF(001)", "family": "junctions of semiconductors and insulators", "design": {"substrate": "PbClF", "film": "Sr2PdO3", "fit": 1}, "method": "One abrupt interface between two stoichiometric slabs in vacuum, at 0 K, with the film strained to the substrate. Indices are on the axes of each space group's standard setting. Each crystal was relaxed beforehand in r²SCAN+rVV10 in VASP. The learned potential PET-MAD ranked its faces and endings, and with D3 chose the arrangement, and but for magnetic metals and some other magnets set the film's thinning and inner displacements and each slab's far face, which DFT holds as they are. r²SCAN+rVV10 in our DFT code (PAW, 480 eV, dipole correction) relaxed up to 6 Å on each side of the interface, and the same atoms of each slab alone, for up to three pairs of endings. The values are those of the pair with the highest work of separation less the cost of its two cuts, which is the potential's less what the bare slabs gain in DFT. Band edges are those of the unstrained bulk crystals in HSE06, plus any spin–orbit shift, lined up by the atoms' potentials in each slab's middle, and followed to the interface along any field there. The spin–orbit shifts of PbClF are HSE06's own, on that build. They're how far the whole zone's edges move, against the mean potential, when the coupling is turned on. The spin–orbit shifts of Sr₂PdO₃ are from r²SCAN in VASP.", "check_against_measurements": {"summary": "The valence offsets were compared with published measurements on 103 pairs, whatever face was measured, and the conduction offsets on 40, many of them derived from measured gaps. They were 0.91 and 0.93 eV off (root mean square). Half of the valence offsets were within 0.38 eV, but 19 missed by over 1 eV, and the worst by 3.9 eV. Sorted afterwards, those with a face that is said to be made neutral by a partly filled plane, or with a warning of a field, did no better than predicting no change, and those with a gap of over 6 eV were about 1.2 eV off. The work and the dipole are unchecked. About a fifth of the library was added after this comparison: most of its magnets, ordered alloys and semimetals, every crystal of over 24 atoms, and those with Pr, Nd or a noble gas.", "properties": {"valence offset": {"bar": "missed, with a mean error in a change of 0.92 eV, against a bar of 0.35 and 1.76 for predicting no change", "least_change_taken_as_resolved": "0.95 eV"}, "conduction offset": {"bar": "missed, with a mean error in a change of 0.70 eV, against a bar of 0.35 and 1.42 for predicting no change", "least_change_taken_as_resolved": "0.95 eV"}}}, "known_limit": "Our DFT code often warns that a k-mesh, which is shifted off Γ, lacks the crystal's symmetry. For 107 bulk crystals with that warning, the HSE06 gaps were within 0.1 eV of VASP's. Its effect on the slabs is untested.", "warnings": ["Nothing tests how far the two crystals would react in time, or whether this interface could be grown. Other faces, endings or oxygen contents can give very different values."], "caution": "Some of these results are doubtful; see the notes after them.", "substrate": {"formula": "PbClF", "space_group": "P4/nmm", "lattice_lengths_A": [4.088, 4.088, 7.194], "face": "(001)", "cells_in_the_ending": 1, "outer_planes_before_relaxing": "Cl, Pb at 1.0 Å, F₂ at 2.5 Å", "on_the_relaxed_bare_face": "each element's outermost atom lies at a depth of 0.0 Å for Cl, 1.1 Å for Pb and 2.6 Å for F", "hse06_gap_eV": 4.19, "r2scan_rvv10_gap_without_spin_orbit_coupling_eV": 3.88, "spin_orbit_coupling_included": true, "bare_ionisation_energy_eV": 8.15, "bare_electron_affinity_eV": 3.96}, "film": {"formula": "Sr2PdO3", "space_group": "Immm", "lattice_lengths_A": [3.518, 3.992, 12.779], "face": "(001)", "cells_in_the_ending": 1, "outer_planes_before_relaxing": "SrO, PdO at 2.0 Å", "on_the_relaxed_bare_face": "each element's outermost atom lies at a depth of 0.0 Å for O, 0.2 Å for Sr and 2.0 Å for Pd", "note": "The lattice lengths are the unstrained crystal's, and the bare levels the strained film's.", "hse06_gap_eV": 2.03, "r2scan_rvv10_gap_without_spin_orbit_coupling_eV": 0.57, "spin_orbit_coupling_included": true, "bare_ionisation_energy_eV": 3.84, "bare_electron_affinity_eV": 1.81}, "fit": "6 cells of Sr₂PdO₃(001) on 5 of PbClF(001), with [010] along [100], in 83.5 Å² and 234 atoms; the film is strained by +2.4% and −3.2% in the plane and +0.4% along its normal", "values": {"valence_offset_eV": 3.45, "conduction_offset_eV": 1.29, "work_of_separation_J_per_m2": 0.5, "shortest_distance_across_A": 2.99, "interface_dipole_eV": -0.85, "alignment": "staggered (type II), with the lower conduction edge in PbClF and the higher valence edge in Sr₂PdO₃"}, "standard_errors": {"valence_offset_eV": 0.2, "conduction_offset_eV": 0.2, "interface_dipole_eV": 0.2}, "definitions": {"valence_offset_eV": "The film's valence edge less the substrate's.", "conduction_offset_eV": "The film's conduction edge less the substrate's.", "work_of_separation_J_per_m2": "The energy to part the interface into two relaxed slabs, with the film still strained.", "shortest_distance_across_A": "The shortest distance between an atom of the substrate and one of the film.", "interface_dipole_eV": "How far joining raises the film's levels against the substrate's, from where a common vacuum level puts them.", "standard_errors": "Rough allowances for tied endings, a field in a slab, charge in r²SCAN's bands or a semimetal's gap on the k-mesh. They aren't statistical, and leave out the method's own error."}, "search": ["the learned potential PET-MAD, with D3's dispersion, relaxed 32 placings, and has a work of separation of 0.58 J/m² for this one", "PbClF ends, before relaxing and in one cell of its face, in Cl, Pb at 1.0 Å, F₂ at 2.5 Å", "Sr₂PdO₃ ends, before relaxing and in one cell of its face, in SrO, PdO at 2.0 Å"], "other_endings": [], "bonding": "shortest distance across 2.99 Å (Sr–Cl, the film's atom first); contacts within 1.17 times their covalent radii and 0.7 Å of both atoms' shortest: Sr–Cl 7.2 per nm² at 2.99–3.32 Å", "structure": {"cell_A": [[4.088, 0.0, 0.0], [0.0, 20.438, 0.0], [0.0, 0.0, 60.48]], "symbols": "Cl Pb F F Pb Cl Cl Pb F F Pb Cl Cl Pb F F Pb Cl Cl Pb F F Pb Cl Cl Pb F F Pb Cl Cl Pb F F Pb Cl Cl Pb F F Pb Cl Cl Pb F F Pb Cl Cl Pb F F Pb Cl Cl Pb F F Pb Cl Cl Pb F F Pb Cl Cl Pb F F Pb Cl Cl Pb F F Pb Cl Cl Pb F F Pb Cl Cl Pb F F Pb Cl O Sr Pd O Sr O O Sr Pd O Sr O O Sr Pd O Sr O O Sr Pd O Sr O O Sr Pd O Sr O O Sr Pd O Sr O O Sr Pd O Sr O O Sr Pd O Sr O O Sr Pd O Sr O O Sr Pd O Sr O O Sr Pd O Sr O O Sr Pd O Sr O O Sr Pd O Sr O O Sr Pd O Sr O O Sr Pd O Sr O O Sr Pd O Sr O O Sr Pd O Sr O O Sr Pd O Sr O O Sr Pd O Sr O O Sr Pd O Sr O O Sr Pd O Sr O O Sr Pd O Sr O O Sr Pd O Sr O O Sr Pd O Sr O", "substrate_atoms": 90, "positions_from_the_learned_potential_A": [[2.05, 0.0, 7.41], [4.08, 2.04, 8.5], [0.0, 0.01, 9.99], [2.05, 2.05, 9.99], [2.04, 0.0, 11.47], [0.0, 2.04, 12.54], [2.04, 0.0, 14.68], [0.0, 2.04, 15.73], [0.0, 0.0, 17.21], [2.04, 2.04, 17.21], [2.04, 0.0, 18.69], [0.0, 2.04, 19.74], [2.04, 0.0, 21.88], [4.08, 2.05, 22.84], [4.08, 20.43, 24.39], [2.05, 2.04, 24.38], [2.03, 0.02, 25.81], [4.08, 2.05, 26.9], [2.05, 4.09, 7.41], [4.08, 6.12, 8.5], [0.0, 4.09, 9.99], [2.05, 6.14, 9.99], [2.04, 4.09, 11.47], [0.0, 6.13, 12.54], [2.04, 4.09, 14.68], [0.0, 6.13, 15.73], [0.0, 4.09, 17.21], [2.04, 6.13, 17.21], [2.04, 4.09, 18.69], [0.0, 6.13, 19.74], [2.04, 4.09, 21.88], [4.08, 6.13, 22.84], [0.0, 4.09, 24.38], [2.05, 6.14, 24.39], [2.04, 4.09, 25.82], [4.08, 6.13, 26.9], [2.05, 8.18, 7.41], [4.08, 10.21, 8.5], [0.0, 8.18, 9.99], [2.05, 10.22, 9.99], [2.04, 8.18, 11.47], [0.0, 10.22, 12.54], [2.04, 8.18, 14.68], [0.0, 10.22, 15.73], [0.0, 8.18, 17.21], [2.04, 10.22, 17.21], [2.04, 8.18, 18.69], [0.0, 10.22, 19.74], [2.04, 8.18, 21.88], [4.07, 10.21, 22.85], [0.01, 8.18, 24.39], [2.04, 10.24, 24.41], [2.04, 8.16, 25.82], [4.09, 10.2, 26.97], [2.05, 12.27, 7.41], [4.08, 14.3, 8.5], [0.0, 12.27, 9.99], [2.05, 14.31, 9.99], [2.04, 12.26, 11.47], [0.0, 14.31, 12.54], [2.04, 12.26, 14.68], [0.0, 14.31, 15.73], [0.0, 12.26, 17.21], [2.04, 14.31, 17.21], [2.04, 12.26, 18.69], [0.0, 14.31, 19.74], [2.04, 12.26, 21.88], [4.08, 14.31, 22.87], [4.09, 12.27, 24.43], [2.05, 14.31, 24.42], [2.04, 12.25, 25.85], [4.08, 14.3, 27.05], [2.05, 16.36, 7.41], [4.08, 18.39, 8.5], [0.0, 16.36, 9.99], [2.05, 18.4, 9.99], [2.04, 16.35, 11.47], [0.0, 18.39, 12.54], [2.04, 16.35, 14.68], [0.0, 18.39, 15.73], [0.0, 16.35, 17.21], [2.04, 18.39, 17.21], [2.04, 16.35, 18.69], [0.0, 18.39, 19.74], [2.04, 16.35, 21.88], [4.08, 18.4, 22.85], [4.08, 16.34, 24.44], [2.05, 18.38, 24.41], [2.04, 16.36, 25.85], [4.08, 18.41, 26.97], [4.08, 5.79, 53.07], [2.04, 7.47, 52.94], [4.08, 5.8, 51.04], [2.04, 5.73, 51.1], [2.03, 4.06, 49.16], [4.08, 5.79, 48.99], [2.04, 4.08, 46.69], [4.08, 5.77, 46.54], [2.04, 4.1, 44.64], [4.08, 4.03, 44.65], [4.08, 5.77, 42.75], [2.04, 4.08, 42.59], [4.08, 5.79, 40.27], [2.04, 7.47, 40.12], [4.08, 5.8, 38.22], [2.03, 5.73, 38.23], [2.04, 4.06, 36.33], [4.08, 5.79, 36.17], [2.04, 4.08, 33.86], [4.08, 5.77, 33.69], [2.04, 4.09, 31.81], [4.08, 4.04, 31.78], [4.08, 5.79, 29.91], [2.04, 7.55, 29.79], [4.08, 9.2, 53.07], [2.04, 10.88, 52.94], [4.08, 9.2, 51.04], [2.04, 9.14, 51.1], [2.03, 7.47, 49.16], [4.08, 9.19, 48.99], [2.04, 7.49, 46.69], [4.08, 9.17, 46.54], [2.04, 7.5, 44.64], [4.08, 7.43, 44.65], [4.08, 9.17, 42.75], [2.04, 7.49, 42.59], [4.08, 9.19, 40.27], [2.04, 10.88, 40.12], [4.08, 9.21, 38.22], [2.03, 9.14, 38.23], [2.04, 7.47, 36.33], [4.08, 9.19, 36.17], [2.04, 7.49, 33.87], [4.08, 9.18, 33.7], [2.04, 7.54, 31.82], [4.08, 7.45, 31.78], [4.08, 9.22, 29.91], [2.04, 10.97, 29.82], [4.08, 12.6, 53.07], [2.04, 14.28, 52.94], [4.08, 12.61, 51.04], [2.04, 12.55, 51.1], [2.03, 10.87, 49.16], [4.08, 12.6, 48.99], [2.04, 10.9, 46.69], [4.08, 12.58, 46.54], [2.04, 10.91, 44.64], [4.08, 10.84, 44.65], [4.08, 12.58, 42.75], [2.04, 10.89, 42.59], [4.08, 12.6, 40.27], [2.04, 14.28, 40.12], [4.08, 12.61, 38.22], [2.03, 12.54, 38.23], [2.04, 10.87, 36.33], [4.08, 12.6, 36.17], [2.04, 10.9, 33.88], [4.08, 12.58, 33.71], [2.04, 10.95, 31.83], [4.08, 10.86, 31.79], [4.08, 12.61, 29.9], [2.04, 14.31, 29.85], [4.08, 16.01, 53.07], [2.04, 17.69, 52.94], [4.08, 16.02, 51.04], [2.04, 15.95, 51.1], [2.03, 14.28, 49.16], [4.08, 16.0, 48.99], [2.04, 14.3, 46.69], [4.08, 15.99, 46.54], [2.04, 14.32, 44.64], [4.08, 14.25, 44.65], [4.08, 15.98, 42.75], [2.04, 14.3, 42.59], [4.08, 16.01, 40.27], [2.04, 17.69, 40.12], [4.08, 16.02, 38.22], [2.03, 15.95, 38.23], [2.04, 14.28, 36.33], [4.08, 16.0, 36.17], [2.04, 14.3, 33.89], [4.08, 15.98, 33.71], [2.04, 14.31, 31.85], [4.08, 14.26, 31.79], [4.08, 15.97, 29.9], [2.04, 17.64, 29.83], [4.08, 19.41, 53.07], [2.04, 0.66, 52.94], [4.08, 19.42, 51.04], [2.04, 19.36, 51.1], [2.03, 17.69, 49.16], [4.08, 19.41, 48.99], [2.04, 17.71, 46.69], [4.08, 19.39, 46.54], [2.04, 17.72, 44.64], [4.08, 17.65, 44.65], [4.08, 19.39, 42.75], [2.04, 17.71, 42.59], [4.08, 19.41, 40.27], [2.04, 0.66, 40.12], [4.08, 19.43, 38.22], [2.03, 19.36, 38.23], [2.04, 17.69, 36.33], [4.08, 19.41, 36.17], [2.04, 17.69, 33.88], [4.08, 19.39, 33.7], [2.04, 17.66, 31.84], [4.08, 17.67, 31.79], [4.08, 19.35, 29.92], [2.04, 0.62, 29.8], [4.08, 2.38, 53.07], [2.04, 4.06, 52.94], [4.08, 2.39, 51.04], [2.04, 2.33, 51.1], [2.03, 0.66, 49.16], [4.08, 2.38, 48.99], [2.04, 0.68, 46.69], [4.08, 2.36, 46.54], [2.04, 0.69, 44.64], [4.08, 0.62, 44.65], [4.08, 2.36, 42.75], [2.04, 0.68, 42.59], [4.08, 2.38, 40.27], [2.04, 4.06, 40.12], [4.08, 2.4, 38.22], [2.03, 2.32, 38.23], [2.04, 0.66, 36.33], [4.08, 2.38, 36.17], [2.04, 0.66, 33.87], [4.08, 2.36, 33.69], [2.04, 0.64, 31.82], [4.08, 0.63, 31.78], [4.08, 2.34, 29.91], [2.04, 4.09, 29.78]], "relaxed_positions_A": [[2.05, 0.0, 7.41], [4.08, 2.04, 8.5], [0.0, 0.01, 9.99], [2.05, 2.05, 9.99], [2.04, 0.0, 11.47], [0.0, 2.04, 12.54], [2.04, 0.0, 14.68], [0.0, 2.04, 15.73], [0.0, 0.0, 17.21], [2.04, 2.04, 17.21], [2.04, 0.0, 18.69], [0.0, 2.04, 19.74], [2.04, 0.0, 21.88], [4.09, 2.06, 22.96], [4.08, 20.43, 24.44], [2.04, 2.04, 24.44], [2.04, -0.01, 25.93], [4.08, 2.04, 26.87], [2.05, 4.09, 7.41], [4.08, 6.12, 8.5], [0.0, 4.09, 9.99], [2.05, 6.14, 9.99], [2.04, 4.09, 11.47], [0.0, 6.13, 12.54], [2.04, 4.09, 14.68], [0.0, 6.13, 15.73], [0.0, 4.09, 17.21], [2.04, 6.13, 17.21], [2.04, 4.09, 18.69], [0.0, 6.13, 19.74], [2.04, 4.09, 21.88], [4.09, 6.12, 22.96], [-0.0, 4.09, 24.44], [2.04, 6.14, 24.44], [2.04, 4.09, 25.97], [4.09, 6.13, 26.88], [2.05, 8.18, 7.41], [4.08, 10.21, 8.5], [0.0, 8.18, 9.99], [2.05, 10.22, 9.99], [2.04, 8.18, 11.47], [0.0, 10.22, 12.54], [2.04, 8.18, 14.68], [0.0, 10.22, 15.73], [0.0, 8.18, 17.21], [2.04, 10.22, 17.21], [2.04, 8.18, 18.69], [0.0, 10.22, 19.74], [2.04, 8.18, 21.88], [4.09, 10.2, 22.93], [-0.0, 8.19, 24.44], [2.04, 10.22, 24.43], [2.04, 8.18, 25.93], [4.09, 10.23, 26.94], [2.05, 12.27, 7.41], [4.08, 14.3, 8.5], [0.0, 12.27, 9.99], [2.05, 14.31, 9.99], [2.04, 12.26, 11.47], [0.0, 14.31, 12.54], [2.04, 12.26, 14.68], [0.0, 14.31, 15.73], [0.0, 12.26, 17.21], [2.04, 14.31, 17.21], [2.04, 12.26, 18.69], [0.0, 14.31, 19.74], [2.04, 12.26, 21.88], [4.09, 14.31, 22.92], [4.09, 12.27, 24.44], [2.04, 14.31, 24.43], [2.04, 12.27, 25.89], [4.09, 14.31, 26.99], [2.05, 16.36, 7.41], [4.08, 18.39, 8.5], [0.0, 16.36, 9.99], [2.05, 18.4, 9.99], [2.04, 16.35, 11.47], [0.0, 18.39, 12.54], [2.04, 16.35, 14.68], [0.0, 18.39, 15.73], [0.0, 16.35, 17.21], [2.04, 18.39, 17.21], [2.04, 16.35, 18.69], [0.0, 18.39, 19.74], [2.04, 16.35, 21.88], [4.09, 18.41, 22.93], [4.09, 16.34, 24.44], [2.04, 18.39, 24.43], [2.04, 16.34, 25.89], [4.08, 18.39, 26.93], [4.08, 5.79, 52.96], [2.04, 7.47, 52.83], [4.08, 5.8, 50.93], [2.04, 5.73, 50.99], [2.03, 4.06, 49.05], [4.08, 5.79, 48.88], [2.04, 4.08, 46.58], [4.08, 5.77, 46.43], [2.04, 4.1, 44.53], [4.08, 4.03, 44.54], [4.08, 5.77, 42.64], [2.04, 4.08, 42.48], [4.08, 5.79, 40.17], [2.04, 7.47, 40.01], [4.08, 5.8, 38.12], [2.03, 5.73, 38.12], [2.04, 4.06, 36.22], [4.08, 5.79, 36.07], [2.04, 4.08, 33.75], [4.08, 5.78, 33.6], [2.04, 4.08, 31.69], [4.08, 4.06, 31.69], [4.08, 5.79, 29.85], [2.04, 7.53, 29.65], [4.08, 9.2, 52.96], [2.04, 10.88, 52.83], [4.08, 9.2, 50.93], [2.04, 9.14, 50.99], [2.03, 7.47, 49.05], [4.08, 9.19, 48.88], [2.04, 7.49, 46.58], [4.08, 9.17, 46.43], [2.04, 7.5, 44.53], [4.08, 7.43, 44.54], [4.08, 9.17, 42.64], [2.04, 7.49, 42.48], [4.08, 9.19, 40.17], [2.04, 10.88, 40.01], [4.08, 9.21, 38.12], [2.03, 9.14, 38.12], [2.04, 7.47, 36.22], [4.08, 9.19, 36.07], [2.04, 7.49, 33.76], [4.08, 9.19, 33.61], [2.04, 7.53, 31.7], [4.08, 7.47, 31.7], [4.08, 9.22, 29.85], [2.04, 10.94, 29.7], [4.08, 12.6, 52.96], [2.04, 14.28, 52.83], [4.08, 12.61, 50.93], [2.04, 12.55, 50.99], [2.03, 10.87, 49.05], [4.08, 12.6, 48.88], [2.04, 10.9, 46.58], [4.08, 12.58, 46.43], [2.04, 10.91, 44.53], [4.08, 10.84, 44.54], [4.08, 12.58, 42.64], [2.04, 10.89, 42.48], [4.08, 12.6, 40.17], [2.04, 14.28, 40.01], [4.08, 12.61, 38.12], [2.03, 12.54, 38.12], [2.04, 10.87, 36.22], [4.08, 12.6, 36.07], [2.04, 10.89, 33.78], [4.08, 12.59, 33.62], [2.04, 10.93, 31.73], [4.08, 10.88, 31.7], [4.08, 12.61, 29.84], [2.04, 14.29, 29.72], [4.08, 16.01, 52.96], [2.04, 17.69, 52.83], [4.08, 16.02, 50.93], [2.04, 15.95, 50.99], [2.03, 14.28, 49.05], [4.08, 16.0, 48.88], [2.04, 14.3, 46.58], [4.08, 15.99, 46.43], [2.04, 14.32, 44.53], [4.08, 14.25, 44.54], [4.08, 15.98, 42.64], [2.04, 14.3, 42.48], [4.08, 16.01, 40.17], [2.04, 17.69, 40.01], [4.08, 16.02, 38.12], [2.03, 15.95, 38.12], [2.04, 14.28, 36.22], [4.08, 16.0, 36.07], [2.04, 14.3, 33.8], [4.08, 15.99, 33.62], [2.04, 14.3, 31.74], [4.08, 14.28, 31.7], [4.08, 15.97, 29.84], [2.04, 17.65, 29.7], [4.08, 19.41, 52.96], [2.04, 0.66, 52.83], [4.08, 19.42, 50.93], [2.04, 19.36, 50.99], [2.03, 17.69, 49.05], [4.08, 19.41, 48.88], [2.04, 17.71, 46.58], [4.08, 19.39, 46.43], [2.04, 17.72, 44.53], [4.08, 17.65, 44.54], [4.08, 19.39, 42.64], [2.04, 17.71, 42.48], [4.08, 19.41, 40.17], [2.04, 0.66, 40.01], [4.08, 19.43, 38.12], [2.03, 19.36, 38.12], [2.04, 17.69, 36.22], [4.08, 19.41, 36.07], [2.04, 17.69, 33.78], [4.08, 19.39, 33.61], [2.04, 17.66, 31.73], [4.08, 17.69, 31.7], [4.08, 19.36, 29.85], [2.04, 0.62, 29.65], [4.08, 2.38, 52.96], [2.04, 4.06, 52.83], [4.08, 2.39, 50.93], [2.04, 2.33, 50.99], [2.03, 0.66, 49.05], [4.08, 2.38, 48.88], [2.04, 0.68, 46.58], [4.08, 2.36, 46.43], [2.04, 0.69, 44.53], [4.08, 0.62, 44.54], [4.08, 2.36, 42.64], [2.04, 0.68, 42.48], [4.08, 2.38, 40.17], [2.04, 4.06, 40.01], [4.08, 2.4, 38.12], [2.03, 2.32, 38.12], [2.04, 0.66, 36.22], [4.08, 2.38, 36.07], [2.04, 0.66, 33.76], [4.08, 2.36, 33.6], [2.04, 0.63, 31.7], [4.08, 0.66, 31.7], [4.08, 2.35, 29.85], [2.04, 4.08, 29.62]], "largest_force_eV_per_A": 0.042}, "notes_on_the_results": {"warnings": ["In r²SCAN's narrower gaps the two crystals' bands overlap, so charge that passes between them may make the offsets too small.", "The comparison with measurements had no search of the whole zone, and took every spin–orbit shift from r²SCAN, so it doesn't test how the edges of PbClF are found here."]}, "run_times": ["structure search with the learned potential PET-MAD and D3 (234 atoms): 487 s on 16 vCPUs (AMD EPYC).", "r²SCAN+rVV10 potentials and edges of a bulk crystal in our DFT code, 2 runs (6 atoms): 5 to 6 s each on 16 vCPUs (AMD EPYC).", "HSE06 band edges of a bulk crystal in our DFT code, 2 runs (6 atoms): 7 to 12 s each on 16 vCPUs (AMD EPYC).", "r²SCAN+rVV10 relaxation of a slab in our DFT code, 3 runs (90 to 234 atoms): 99 to 2,420 s each on 16 vCPUs (AMD EPYC, Intel Xeon).", "r²SCAN+rVV10 single point of a slab in our DFT code (234 atoms): 293 s on 60 vCPUs (AMD EPYC).", "r²SCAN+rVV10 single point of a slab in our DFT code, 2 runs (90 to 144 atoms): 80 to 140 s each on 16 vCPUs (AMD EPYC, Intel Xeon).", "HSE06 band edges of PbClF, at listed points and over the zone, in our DFT code (6 atoms): 9 s on 16 vCPUs (AMD EPYC).", "HSE06 band edges of PbClF over the zone, without and with spin–orbit coupling, each started from r²SCAN, in our DFT code (6 atoms): 44 s on 16 vCPUs (Intel Xeon).", "HSE06 band edges of Sr₂PdO₃, at listed points and over the zone, in our DFT code (6 atoms): 10 s on 16 vCPUs (Intel Xeon)."]}